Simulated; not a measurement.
{"title": "Diffusion of Si through hexagonal VN, as an interstitial", "series": ["Guests in hexagonal VN, between the sites", "Si in conducting nitrides, between the sites"], "method": "Plane-wave PAW DFT in our DFT code, in a neutral periodic cell of the ideal crystal, of fixed size, at 0 K, with no zero-point energy or spin–orbit coupling. The learned potential PET-OMat-S 1.0 proposed starting structures, and gives none of the values. r²SCAN relaxed them with quicker settings: a 2×2×2 k-mesh, a smearing of 0.2 eV, coarser grids, larger cores for a host's late metals, and plane waves that fade out around 390 eV. r²SCAN's energies are single points at those structures, on a 6×6×6 mesh (interpolated from a coarser one) with that cutoff at 510 eV and a search for lower electronic and magnetic states, and are extrapolated from a smearing of 0.1 eV to none. PBEsol, RPBE and optB86b-vdW gave single points on the coarse mesh, with spin only where r²SCAN has moments and with those structures stretched to each one's own lattice, and take r²SCAN's correction for the mesh. HSE06 did likewise at r²SCAN's lattice, for r²SCAN's lowest form and highest saddle alone, though a hybrid on so coarse a mesh is unreliable in a conductor.", "search": "The potential found 12 forms and tried 67 paths between them. r²SCAN then made 18 relaxations, screened the saddles that could matter by single points, and made 6 climbing-image elastic bands, from bent starts. No saddle's vibrations were calculated. The search lets the guest push out a host atom that stays near, but adds no other defect to the ideal crystal. This is diffusion through the perfect lattice, while in a real film grain boundaries are often much faster.", "definitions": "The migration barrier is the highest saddle of the lowest path found on which the guest can travel without end, over the defect's lowest form. The highest saddle over the guest's own element is the solution energy plus the barrier. The guest comes from diamond-cubic Si. A relaxation volume is by how much the defect would swell the crystal at a fixed shape (which the bulk modulus also assumes), and directions are on the conventional cell's three axes.", "known_errors": "Interstitials' barriers in compounds haven't been checked against measurements. In tests, a final mesh 1.6 times as dense moved 9 barriers by 0.01 eV on average (0.4% of their size, and 0.03 eV at most), and 21 vacancies' formation energies by 0.03 eV on average (1.4% of their size, and 0.13 eV at most). Cells of twice the size moved 14 barriers by 0.09 eV on average (3.0% of their size, and 0.39 eV at most), and 12 vacancies' formation energies by 0.07 eV on average (2.3% of their size, and 0.29 eV at most). VASP in our DFT code's place moved 7 barriers by 0.01 eV on average (0.3% of their size, and 0.02 eV at most), and 4 vacancies' formation energies by 0.01 eV on average (0.3% of their size, and 0.02 eV at most). The search can miss a lower path or form. Of 53 routes that a test searched again, twice as hard and with other potentials, 4 ended with a saddle or a resting form over 0.1 eV lower, and 2 with one that much higher, by up to 23% of the barrier. ", "host": {"name": "hexagonal VN", "structure": "WC type", "space_group": "P-6m2 (187)", "r²SCAN lattice constants, Å": [2.728, 2.728, 2.633], "r²SCAN bulk modulus, GPa": 359, "supercell": "128 sites, at least 10.53 Å from their images", "formation energy, eV per atom": {"r²SCAN": -1.35, "PBEsol": -1.38, "RPBE": -0.97, "optB86b-vdW": -1.37}, "r²SCAN mean Bader charges, e": {"V": 1.49, "N": -1.49}, "r²SCAN chemical potentials, in eV from the pure elements'": {"V-rich": {"V": 0.0, "N": -2.71}, "N-rich": {"V": -2.71, "N": 0.0}}}, "values": {"migration barrier, eV": {"r²SCAN": 2.54, "PBEsol": 2.52, "RPBE": 2.28, "optB86b-vdW": 2.41, "HSE06": 2.24}, "solution energy, eV": {"r²SCAN": 8.16, "PBEsol": 8.06, "RPBE": 7.79, "optB86b-vdW": 8.01}, "highest saddle over the guest's own element, eV": {"r²SCAN": 10.7, "PBEsol": 10.58, "RPBE": 10.07, "optB86b-vdW": 10.42}, "directions": "That barrier is for travel in all three dimensions.", "agreement": "r²SCAN, PBEsol, RPBE and optB86b-vdW put the migration barrier from 2.28 to 2.54 eV, a spread of 10% of r²SCAN's value."}, "rates": {"about": "Each is log₁₀ of a rate in s⁻¹, as ν exp(−E/kT) with that functional's energy. ν is 10 THz, the frequency in a sine-shaped well of the limiting hop's r²SCAN height, length and mass. That leaves out the entropy and the number of equivalent hops, which can add two or more decades, and an error of 0.1 eV is 0.75 decades at 400 °C.", "one interstitial's passages over the highest saddle": {"100 °C": {"r²SCAN": -21.3, "PBEsol": -21.0, "RPBE": -17.7, "optB86b-vdW": -19.5}, "400 °C": {"r²SCAN": -6.0, "PBEsol": -5.8, "RPBE": -4.0, "optB86b-vdW": -5.0}, "800 °C": {"r²SCAN": 1.1, "PBEsol": 1.2, "RPBE": 2.3, "optB86b-vdW": 1.7}}}, "the lowest form, in r²SCAN": {"form": "The guest lies off the sites, 1.57 Å from the nearest.", "guest's nearest atoms' distances, Å": {"N": [1.69, 1.69, 1.69]}, "guest's Bader charge, e": 1.82, "guest's Bader volume, Å³": 5.7, "guest's moment, μB": 0.0, "relaxation volume, Å³": 15.0, "atoms around the guest (x y z from it, Å)": "N -1.47 0.85 0.00; N 1.47 0.85 0.00; N 0.00 -1.69 0.00; V 0.00 1.70 -1.42; V 0.00 1.70 1.42; V -1.47 -0.85 -1.42; V -1.47 -0.85 1.42; V 1.48 -0.85 1.42; V 1.48 -0.85 -1.42; N -1.39 0.80 -2.66; N -1.39 0.80 2.66; N 1.39 0.80 -2.66; N 1.39 0.80 2.66; N 0.00 -1.60 -2.66; N 0.00 -1.60 2.66; N 0.00 3.17 0.00; N -2.75 -1.59 0.00; N 2.75 -1.59 0.00; V -2.76 1.59 1.34; V -2.76 1.59 -1.34; V 2.76 1.59 -1.34; V 2.76 1.59 1.34"}, "the highest saddle, in r²SCAN": {"on a hop in which": "the guest moves 1.55 Å and an atom of V moves 1.06 Å", "guest's nearest atoms' distances, Å": {"N": [1.64, 1.79], "V": [2.04, 2.12]}, "guest's Bader charge, e": 2.1, "guest's Bader volume, Å³": 5.2, "guest's moment, μB": 0.0, "relaxation volume, Å³": 18.0, "atoms around the guest (x y z from it, Å)": "N 0.83 1.07 0.93; N -0.56 -1.52 0.76; V 1.07 -1.52 -0.86; V -0.70 1.90 -0.60; N 0.76 0.94 -1.89; V -2.06 -0.69 -0.61; N -1.95 0.91 0.78; V 0.85 -0.71 2.13; N -0.60 -1.50 -1.94; V 2.17 1.68 -0.57; V -0.59 1.73 2.13; N 2.22 -1.55 0.77; N -1.98 0.91 -1.91; V -1.93 -0.69 2.08; V -0.62 -3.16 -0.56; V 0.81 -0.67 -3.22; N -0.57 3.30 0.78; N 2.36 -1.46 -2.11; V 2.19 1.70 2.11"}, "path": {"about": "Energies here are r²SCAN's with the quicker settings, over form A, which is the lowest with the final ones. These hops can be repeated without end, and each round advances the guest by 2.63 Å along [0 0 1] on average.", "forms": {"A": {"energy, eV": 0.0, "form": "The guest lies off the sites, 1.57 Å from the nearest."}, "B": {"energy, eV": 2.14, "form": "The guest lies off the sites, 0.87 Å from the nearest. Empty or shared site: V (0.9 Å from the guest). An atom of V (2.0 Å from the guest) lies off the sites, 1.79 Å from an atom of N."}, "C": {"energy, eV": 2.03, "form": "The guest lies off the sites, 0.8 Å from the nearest. Empty or shared site: V (0.8 Å from the guest). An atom of V (2.0 Å from the guest) lies off the sites, 2.02 Å from an atom of N."}}, "hops": [{"from": "A", "to": "B", "in which": "the guest moves 1.55 Å and an atom of V moves 1.06 Å", "top, eV": 2.57}, {"from": "B", "to": "C", "in which": "an atom of V moves 0.47 Å and the guest moves 0.45 Å", "top, eV": 2.2}, {"from": "C", "to": "B", "in which": "an atom of V moves 0.47 Å and the guest moves 0.45 Å", "top, eV": 2.2}, {"from": "B", "to": "A", "in which": "the guest moves 1.55 Å and an atom of V moves 1.06 Å", "top, eV": 2.57}]}, "run_times": ["r²SCAN relaxation of the perfect supercell, in our DFT code (128 atoms): 50 s on 16 vCPUs (AMD EPYC).", "r²SCAN single points at the full cutoff, on the fine mesh with a search for lower electronic states, and on the coarse mesh, in our DFT code, 3 runs (128 to 129 atoms): 379 to 2,300 s each on 32 vCPUs (AMD EPYC, Intel Xeon).", "single points in PBEsol, RPBE, optB86b-vdW, in our DFT code, 2 runs (128 to 129 atoms): 97 to 407 s each on 8 vCPUs (AMD EPYC, Intel Xeon).", "relaxations of a reference crystal or molecule in each functional, in our DFT code, 8 runs (1 to 8 atoms): 6 to 26 s each on 8 vCPUs (AMD EPYC).", "a search for forms and paths with the learned potential PET-OMat-S 1.0, which only proposes structures (129 atoms): 1,070 s on 8 vCPUs (AMD EPYC).", "a stretch of the search for the lowest path, which is many r²SCAN relaxations and elastic bands, in our DFT code, 3 runs (129 atoms): 473 to 3,562 s each on 16 vCPUs (AMD EPYC, Intel Xeon).", "single points in HSE06, in our DFT code (129 atoms): 56 s on one H100."]}